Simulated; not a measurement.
{"material": "amorphous Al₅₂Ta₃₅Si₈Ti₅ oxide", "family": "silicate, aluminate and oxynitride glasses", "design": {"Al": 52, "Mg": 0, "Sr": 0, "La": 0, "Y": 0, "Sc": 0, "Ta": 35, "Ti": 5, "nitrogen": 0}, "nominal_atomic_percent": {"Al": 17.84, "Ta": 12.01, "Si": 2.74, "Ti": 1.72, "O": 65.69}, "method": "One small cell of this glass, which a learned potential quenched from the melt. r²SCAN in the DFT code relaxed the atoms without spin, in a cell whose volume the potential had set, and HSE06 was run on the result. A gap lies between a cell's highest filled and lowest empty levels at Γ, so tail and defect states count. The formation energy is from the elements' crystals and O₂ and N₂ molecules, with no correction. The quench is many orders of magnitude faster than any real melt's, and the glass has no hydrogen or pores, so a deposited film may be denser or lighter. This composition may crystallise or unmix when it is really melted.", "check_against_measurements": "None of these values has been checked against measurements.", "atoms_in_the_cell": {"Al": 15, "O": 53, "Si": 2, "Ta": 9, "Ti": 2}, "shows_crystalline_order": false, "formation_energy_ev_per_atom": -3.036, "r2scan_gap_ev": 3.597, "hse06_gap_ev": 4.861, "relaxation": {"converged": true, "steps": 10, "energy_change_ev": -0.251, "largest_force_left_ev_per_angstrom": 0.06}, "structure_from_the_learned_potential": {"cubic_cell_side_angstrom": 10.268, "positions_angstrom": {"Al": [[5.203, 8.429, 9.11], [2.846, 3.572, 7.634], [3.124, 7.765, 1.217], [3.026, 0.145, 0.357], [0.654, 1.132, 8.531], [6.934, 8.79, 6.348], [7.121, 3.317, 2.023], [8.764, 0.932, 6.089], [4.615, 6.667, 6.96], [2.531, 2.842, 0.359], [3.995, 5.557, 9.614], [0.629, 8.735, 0.337], [0.157, 6.237, 10.248], [4.982, 1.88, 2.266], [4.314, 4.875, 2.105]], "O": [[4.407, 2.717, 7.833], [4.017, 8.94, 0.2], [3.689, 7.467, 5.607], [5.546, 4.913, 9.108], [9.81, 3.965, 3.607], [3.717, 1.59, 1.109], [8.365, 0.399, 4.427], [10.086, 4.6, 9.496], [1.132, 7.828, 6.12], [5.105, 10.176, 8.605], [1.775, 2.36, 3.539], [5.804, 7.973, 7.333], [2.525, 10.096, 4.517], [7.57, 9.022, 2.015], [0.033, 7.036, 8.587], [4.076, 6.208, 0.987], [10.178, 0.276, 6.976], [0.065, 5.505, 1.675], [6.7, 8.024, 10.003], [8.44, 3.492, 0.995], [5.7, 5.346, 6.298], [9.362, 7.814, 0.564], [4.601, 2.614, 3.869], [6.816, 1.594, 2.372], [9.17, 6.844, 4.147], [6.215, 2.9, 5.988], [6.169, 8.846, 4.696], [0.477, 5.127, 6.421], [7.588, 6.361, 1.705], [0.425, 9.617, 9.096], [4.647, 5.277, 3.767], [4.51, 0.537, 5.833], [2.898, 4.157, 9.394], [4.058, 7.018, 8.645], [2.728, 2.888, 5.97], [8.108, 4.719, 7.748], [7.245, 4.31, 3.518], [8.561, 8.278, 6.647], [1.19, 2.824, 7.822], [6.823, 2.294, 8.438], [1.878, 5.386, 3.972], [2.163, 1.287, 9.54], [9.546, 2.124, 9.209], [2.826, 4.017, 1.766], [7.203, 0.261, 6.719], [0.79, 2.908, 1.01], [1.798, 9.563, 1.301], [9.114, 2.616, 6.301], [5.454, 3.585, 1.602], [3.115, 5.306, 6.905], [3.551, 8.021, 2.928], [1.621, 7.214, 0.381], [4.983, 0.136, 3.109]], "Si": [[9.74, 3.232, 0.119], [7.734, 7.783, 0.916]], "Ta": [[6.969, 10.139, 3.34], [8.886, 5.554, 2.992], [5.528, 1.208, 7.39], [10.209, 8.482, 7.426], [6.378, 4.005, 7.747], [4.052, 8.977, 4.389], [1.906, 6.13, 5.655], [3.099, 1.706, 4.683], [9.832, 3.863, 7.467]], "Ti": [[1.199, 3.984, 2.801], [5.744, 4.224, 4.694]]}}, "structure_relaxed_by_dft": {"cubic_cell_side_angstrom": 10.268, "positions_angstrom": {"Al": [[5.201, 8.438, 9.106], [2.851, 3.528, 7.656], [3.086, 7.797, 1.179], [3.014, 0.153, 0.338], [0.639, 1.13, 8.531], [6.947, 8.812, 6.342], [7.109, 3.31, 2.01], [8.752, 0.953, 6.092], [4.632, 6.677, 6.948], [2.532, 2.857, 0.385], [3.987, 5.565, 9.601], [0.628, 8.731, 0.323], [0.143, 6.224, 10.252], [4.963, 1.902, 2.257], [4.301, 4.895, 2.108]], "O": [[4.422, 2.722, 7.867], [4.015, 8.952, 0.177], [3.674, 7.437, 5.596], [5.54, 4.928, 9.093], [9.842, 3.921, 3.605], [3.703, 1.584, 1.111], [8.36, 0.436, 4.417], [10.104, 4.59, 9.494], [1.136, 7.832, 6.148], [5.099, 10.181, 8.593], [1.809, 2.295, 3.542], [5.803, 7.996, 7.316], [2.564, 10.041, 4.517], [7.563, 9.023, 2.041], [10.217, 7.046, 8.588], [4.068, 6.23, 0.97], [10.154, 0.289, 6.981], [0.065, 5.527, 1.671], [6.7, 8.052, 10.005], [8.454, 3.526, 1.019], [5.708, 5.36, 6.291], [9.347, 7.859, 0.567], [4.616, 2.646, 3.868], [6.777, 1.589, 2.345], [9.22, 6.728, 4.152], [6.185, 2.917, 6.013], [6.189, 8.873, 4.683], [0.454, 5.131, 6.419], [7.589, 6.379, 1.702], [0.463, 9.601, 9.071], [4.692, 5.29, 3.754], [4.514, 0.559, 5.859], [2.881, 4.161, 9.398], [4.039, 7.025, 8.616], [2.781, 2.817, 5.986], [8.119, 4.747, 7.78], [7.254, 4.279, 3.522], [8.564, 8.273, 6.614], [1.166, 2.831, 7.786], [6.842, 2.31, 8.444], [1.862, 5.362, 4.025], [2.146, 1.308, 9.539], [9.559, 2.13, 9.234], [2.83, 4.026, 1.779], [7.204, 0.278, 6.729], [0.788, 2.896, 1.041], [1.826, 9.519, 1.282], [9.076, 2.652, 6.317], [5.448, 3.6, 1.58], [3.099, 5.256, 6.89], [3.57, 8.021, 2.897], [1.606, 7.208, 0.322], [4.959, 0.156, 3.152]], "Si": [[9.752, 3.242, 0.135], [7.723, 7.79, 0.92]], "Ta": [[6.965, 10.158, 3.344], [8.884, 5.511, 2.958], [5.527, 1.224, 7.408], [10.189, 8.477, 7.429], [6.403, 4.001, 7.756], [4.053, 8.955, 4.364], [1.916, 6.129, 5.674], [3.174, 1.674, 4.694], [9.819, 3.877, 7.464]], "Ti": [[1.191, 3.88, 2.844], [5.765, 4.251, 4.715]]}}, "run_times": ["a learned potential's quench at 7 K/ps in LAMMPS, 4 melts to a run, 4 runs (397 to 402 atoms): 3,673 to 4,606 s each on 4 vCPUs (AMD EPYC).", "a learned potential's quench of 6 small cells in LAMMPS (79 atoms): 196 s on 4 vCPUs (AMD EPYC).", "r²SCAN relaxation, 6 runs (79 to 82 atoms): 37 to 93 s each on 16 vCPUs (AMD EPYC, Intel Xeon).", "r²SCAN single point, 6 runs (79 to 82 atoms): 8 to 12 s each on 16 vCPUs (AMD EPYC, Intel Xeon).", "HSE06 single point, 6 runs (79 to 82 atoms): 16 to 35 s each on 16 vCPUs (AMD EPYC, Intel Xeon)."]}